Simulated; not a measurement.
{"material": "P4₁2₁2 Ti₅Si₄(001) on P4/nmm BaHCl(001)", "family": "metals on semiconductors and insulators", "design": {"substrate": "BaHCl", "film": "Ti5Si4", "fit": 1}, "method": "One abrupt interface between two stoichiometric slabs in vacuum, at 0 K, with the film strained to the substrate. Indices are on the axes of each space group's standard setting. Each crystal was relaxed beforehand in r²SCAN+rVV10 in VASP. The learned potential PET-MAD ranked its faces and endings, and with D3 chose the arrangement, and but for magnetic metals and some other magnets set the film's thinning and inner displacements and each slab's far face, which DFT holds as they are. r²SCAN+rVV10 in our DFT code (PAW, 480 eV, dipole correction) relaxed up to 6 Å on each side of the interface, and the same atoms of each slab alone, for up to three pairs of endings. The values are those of the pair with the highest work of separation less the cost of its two cuts, which is the potential's less what the bare slabs gain in DFT. Band edges are those of the unstrained bulk crystals in HSE06, plus any spin–orbit shift from r²SCAN in VASP, lined up by the atoms' potentials in each slab's middle, and followed to the interface along any field there.", "check_against_measurements": {"summary": "The barriers were compared with published measurements on 249 pairs, whatever face was measured and with a pair's two barriers related by its measured gap, and were 0.45 eV off for electrons and 0.53 for holes (root mean square), with the largest misses on wide gaps. Their differences between two substrates under one metal beat predicting none, though for electrons only narrowly without the gaps of over 5 eV, but those between two metals on one substrate didn't: they were 0.44 eV off against 0.38, though 70% of those measured at 0.2 eV or more had the right sign. The works were compared with those of 62 pairs, mostly from liquid drops on ceramics or glass and then raised by 28% (the median by which the solid metals' calculated surface energies exceed their liquids' measured surface tensions), and were 0.76 J/m² too high on average, most of all on nitrides, SiC and diamond, and their differences were worse than predicting none (1.04 against 0.54 J/m²). The dipole is unchecked. Where two metals' barriers were calculated to differ by 0.65 eV or more, the measured difference was typically a third of that, so a ranking of metals is the calculation's, and may not hold in real contacts. The 25 electron barriers that were calculated at 0.6 eV or less, with 1.5 eV or more for holes, were 0.5 eV too low on average. About a fifth of the library was added after this comparison: most of its magnets, ordered alloys and semimetals, every crystal of over 24 atoms, and those with Pr, Nd or a noble gas. Eleven electron barriers with those metals, seven of them Cr's, were then 0.77 eV off, or 0.43 without Cr on BN, which was 2.2 eV too low. Three more were stopped unfinished.", "properties": {"electron barrier": {"bar": "missed, with an error in a change of substrate of 0.63 eV, against a bar of 0.40 and 1.31 for predicting no change", "least_change_taken_as_resolved": "0.65 eV"}, "hole barrier": {"bar": "missed, with an error in a change of substrate of 0.80 eV, against a bar of 0.40 and 1.71 for predicting no change", "least_change_taken_as_resolved": "0.8 eV"}}, "failed": {"a barrier's change between two metals on one substrate": "an error of 0.44 eV, against a bar of 0.40 and 0.38 for predicting no change", "work of separation": "an error in a change of 1.04 J/m², against a bar of 0.45 and 0.54 for predicting no change"}}, "known_limit": "Against measurements of liquid metals on crystals with a gap, this method's works of separation did worse than predicting no change. They are those of ideal, clean faces, and can be many times the measured ones, above all on diamond, SiC and nitrides.", "warnings": ["Only those faces of Ti₅Si₄ that have small cells were tried, so it may have one of lower energy.", "Nothing tests how far the two crystals would react in time, or whether this interface could be grown. Other faces, endings or oxygen contents can give very different values."], "substrate": {"formula": "BaHCl", "space_group": "P4/nmm", "lattice_lengths_A": [4.369, 4.369, 7.188], "face": "(001)", "cells_in_the_ending": 1, "outer_planes_before_relaxing": "Cl, Ba at 1.0 Å, H₂ at 2.5 Å", "on_the_relaxed_bare_face": "each element's outermost atom lies at a depth of 0.0 Å for Cl, 1.0 Å for Ba and 2.5 Å for H", "hse06_gap_eV": 4.43, "r2scan_rvv10_gap_without_spin_orbit_coupling_eV": 3.65, "spin_orbit_coupling_included": true, "bare_ionisation_energy_eV": 6.41, "bare_electron_affinity_eV": 1.97}, "film": {"formula": "Ti5Si4", "space_group": "P4_12_12", "lattice_lengths_A": [6.679, 6.679, 12.144], "face": "(001)", "cells_in_the_ending": 1, "outer_planes_before_relaxing": "Ti, Ti at 0.4 Å, Si₂ at 0.9 Å, Ti₂ at 1.5 Å", "on_the_relaxed_bare_face": "each element's outermost atom lies at a depth of 0.0 Å for Ti and 0.4 Å for Si", "note": "The lattice lengths are the unstrained crystal's, and the bare levels the strained film's.", "bare_work_function_eV": 3.69}, "fit": "2 cells of Ti₅Si₄(001) on 5 of BaHCl(001), with [1-10] along [120], in 95.4 Å² and 162 atoms; the film is strained by +3.4% and +3.4% in the plane and −1.4% along its normal", "values": {"electron_barrier_eV": 0.99, "hole_barrier_eV": 3.44, "work_of_separation_J_per_m2": 0.59, "shortest_distance_across_A": 2.4, "interface_dipole_eV": 0.72}, "standard_errors": {}, "definitions": {"electron_barrier_eV": "The substrate's conduction edge less the Fermi level.", "hole_barrier_eV": "The Fermi level less the substrate's valence edge.", "work_of_separation_J_per_m2": "The energy to part the interface into two relaxed slabs, with the film still strained.", "shortest_distance_across_A": "The shortest distance between an atom of the substrate and one of the film.", "interface_dipole_eV": "How far joining raises the film's levels against the substrate's, from where a common vacuum level puts them."}, "search": ["the learned potential PET-MAD, with D3's dispersion, relaxed 48 placings of 3 pairs of endings, and has a work of separation of 0.70 J/m² for this one", "BaHCl ends, before relaxing and in one cell of its face, in Cl, Ba at 1.0 Å, H₂ at 2.5 Å", "Ti₅Si₄ ends, before relaxing and in one cell of its face, in Ti, Ti at 0.4 Å, Si₂ at 0.9 Å, Ti₂ at 1.5 Å", "Ti₅Si₄ is chiral, and the search may have laid it in either hand"], "other_endings": ["in the same DFT with Ti₅Si₄ ending in Si, Ti at 0.4 Å, Ti at 0.8 Å, Ti at 1.2 Å (the cut goes through a plane of Si₂, and leaves it partly filled, with Si), which ranks 0.06 J/m² behind: electron barrier 0.86 eV, hole barrier 3.57 eV, dipole +1.19 eV and work of separation 0.67 J/m², with a bare work function of 4.03 eV for Ti₅Si₄ and Ti–Cl nearest across (its joined cell's furthest atom, of Cl, moved 1.57 Å; less sure, for a rearranged joined cell and the start of a reaction or of mixing)", "in the same DFT with Ti₅Si₄ ending in Ti, Si₂ at 0.5 Å, Ti₂ at 1.1 Å, Si₂ at 1.8 Å, which ranks 0.11 J/m² behind: electron barrier 1.87 eV, hole barrier 2.56 eV, dipole +0.57 eV and work of separation 0.48 J/m², with a bare work function of 4.41 eV for Ti₅Si₄ and Ti–Cl nearest across (its joined cell's furthest atom, of Cl, moved 0.54 Å)"], "bonding": "shortest distance across 2.40 Å (Ti–Cl, the film's atom first); contacts within 1.17 times their covalent radii and 0.7 Å of both atoms' shortest: Ti–Cl 6.3 per nm² at 2.40–2.72 Å, Si–Ba 3.1 per nm² at 3.76–3.79 Å, Ti–Ba 1.0 per nm² at 4.14 Å", "structure": {"cell_A": [[4.369, 8.738, 0.0], [-8.738, 4.369, 0.0], [0.0, 0.0, 46.08]], "symbols": "Cl Ba H H Ba Cl Cl Ba H H Ba Cl Cl Ba H H Ba Cl Cl Ba H H Ba Cl Cl Ba H H Ba Cl Cl Ba H H Ba Cl Cl Ba H H Ba Cl Cl Ba H H Ba Cl Cl Ba H H Ba Cl Cl Ba H H Ba Cl Cl Ba H H Ba Cl Cl Ba H H Ba Cl Cl Ba H H Ba Cl Cl Ba H H Ba Cl Cl Ba H H Ba Cl Ti Si Si Ti Ti Si Si Ti Ti Ti Si Si Ti Ti Si Si Ti Ti Ti Si Si Ti Ti Si Si Ti Ti Ti Si Si Ti Ti Si Si Ti Ti Ti Si Si Ti Ti Si Si Ti Ti Ti Si Si Ti Ti Si Si Ti Ti Ti Si Si Ti Ti Si Si Ti Ti Ti Si Si Ti Ti Si Si Ti Ti", "substrate_atoms": 90, "positions_from_the_learned_potential_A": [[-2.18, 4.37, 6.84], [-4.37, 6.55, 7.87], [-4.37, 4.37, 9.37], [-2.19, 6.55, 9.37], [-2.19, 4.37, 10.86], [-4.37, 6.55, 11.85], [-2.18, 4.37, 14.05], [-4.37, 6.55, 15.05], [-4.37, 4.37, 16.54], [-2.18, 6.55, 16.54], [-2.18, 4.37, 18.04], [-4.37, 6.55, 19.04], [-2.18, 4.37, 21.24], [-4.35, 6.53, 22.18], [-4.27, 4.43, 23.84], [-2.25, 6.54, 23.81], [-2.11, 4.42, 25.4], [-4.59, 7.27, 26.65], [-2.18, 8.74, 6.84], [-4.37, 10.92, 7.87], [-4.37, 8.73, 9.37], [-2.19, 10.92, 9.37], [-2.19, 8.74, 10.86], [-4.37, 10.92, 11.85], [-2.18, 8.74, 14.05], [-4.37, 10.92, 15.05], [-4.37, 8.74, 16.54], [-2.18, 10.92, 16.54], [-2.18, 8.74, 18.04], [-4.37, 10.92, 19.04], [-2.18, 8.74, 21.24], [-4.37, 10.93, 22.21], [-4.43, 8.69, 23.65], [-2.18, 10.95, 23.68], [-2.29, 8.81, 25.17], [-4.5, 10.77, 26.04], [-6.55, 4.37, 6.84], [0.0, 2.18, 7.87], [-4.37, 13.1, 9.37], [-6.56, 6.55, 9.37], [-6.56, 4.37, 10.86], [0.0, 2.18, 11.85], [-6.55, 4.37, 14.05], [0.0, 2.18, 15.05], [0.0, 0.0, 16.54], [-6.55, 6.55, 16.54], [-6.55, 4.37, 18.04], [0.0, 2.18, 19.04], [-6.55, 4.37, 21.24], [0.0, 2.15, 22.24], [-4.32, 13.06, 23.75], [-6.48, 6.49, 23.71], [-6.43, 4.29, 25.27], [0.39, 2.0, 26.16], [2.19, 4.37, 6.84], [0.0, 6.55, 7.87], [-0.0, 4.37, 9.37], [2.18, 6.55, 9.37], [2.18, 4.37, 10.86], [-0.0, 6.55, 11.85], [2.18, 4.37, 14.05], [-0.0, 6.55, 15.05], [0.0, 4.37, 16.54], [2.18, 6.55, 16.54], [2.18, 4.37, 18.04], [-0.0, 6.55, 19.04], [2.18, 4.37, 21.24], [-0.05, 6.59, 22.18], [-0.13, 4.4, 23.72], [2.1, 6.59, 23.68], [2.07, 4.39, 24.98], [-0.35, 6.88, 26.38], [2.19, 8.74, 6.84], [-4.37, 2.18, 7.87], [-0.0, 8.73, 9.37], [-2.19, 2.18, 9.37], [2.18, 8.74, 10.86], [-4.37, 2.18, 11.85], [2.18, 8.74, 14.05], [-4.37, 2.18, 15.05], [0.0, 8.74, 16.54], [-2.18, 2.18, 16.54], [2.18, 8.74, 18.04], [-4.37, 2.18, 19.04], [2.18, 8.74, 21.24], [-4.31, 2.19, 22.27], [0.01, 8.71, 23.7], [-2.08, 2.21, 23.82], [2.24, 8.65, 25.32], [0.1, 10.82, 25.81], [-4.42, 11.86, 39.12], [-2.0, 10.68, 39.24], [-4.54, 6.47, 38.81], [-3.28, 8.62, 38.44], [-5.47, 4.16, 38.37], [-7.79, 4.94, 37.75], [-3.08, 3.44, 37.68], [0.0, 9.68, 37.38], [-2.85, 11.09, 36.87], [3.14, 8.09, 36.44], [0.0, 2.06, 36.13], [-4.8, 3.35, 35.97], [-6.78, 4.8, 35.41], [-4.56, 9.18, 35.35], [-5.31, 6.84, 34.87], [-3.94, 11.62, 34.64], [-1.35, 10.32, 34.28], [-0.57, 0.9, 33.91], [-4.17, 4.65, 33.52], [-6.8, 5.93, 33.12], [-3.77, 9.87, 32.96], [-5.22, 7.88, 32.46], [-3.06, 12.31, 32.35], [-5.08, 2.82, 31.91], [3.23, 8.54, 31.66], [0.25, 2.44, 31.28], [-5.73, 5.4, 30.84], [-2.95, 3.89, 30.54], [0.23, 10.07, 30.24], [-8.11, 4.39, 29.98], [-1.78, 11.52, 29.54], [-3.98, 7.13, 29.24], [-2.92, 9.4, 28.92], [-4.7, 4.67, 28.6], [-7.58, 6.43, 28.59], [-3.67, 2.47, 28.09], [-2.23, 5.3, 39.12], [0.18, 4.13, 39.24], [2.01, 8.65, 38.81], [-1.09, 2.07, 38.44], [1.09, 6.35, 38.37], [-1.24, 7.13, 37.75], [-5.26, 9.99, 37.68], [-6.55, 7.5, 37.38], [-0.66, 4.53, 36.87], [-3.42, 5.9, 36.44], [-2.18, 8.61, 36.13], [1.75, 5.53, 35.97], [-0.23, 6.98, 35.41], [-2.37, 2.63, 35.35], [1.24, 9.02, 34.87], [-1.75, 5.07, 34.64], [0.84, 3.76, 34.28], [-2.76, 7.45, 33.91], [2.38, 6.83, 33.52], [-0.24, 8.1, 33.16], [-1.59, 3.33, 32.94], [1.34, 10.06, 32.5], [-0.86, 5.74, 32.36], [1.51, 5.02, 31.83], [-3.33, 6.35, 31.63], [-1.94, 8.9, 31.38], [0.86, 7.54, 30.91], [-4.97, 10.44, 30.51], [-6.23, 7.96, 30.09], [-1.53, 6.5, 30.01], [0.51, 5.05, 29.38], [2.5, 9.44, 29.39], [-1.15, 3.1, 28.88], [2.02, 7.02, 28.66], [-0.45, 8.3, 28.58], [-5.37, 9.31, 28.07]], "relaxed_positions_A": [[-2.18, 4.37, 6.84], [-4.37, 6.55, 7.87], [-4.37, 4.37, 9.37], [-2.19, 6.55, 9.37], [-2.19, 4.37, 10.86], [-4.37, 6.55, 11.85], [-2.18, 4.37, 14.05], [-4.37, 6.55, 15.05], [-4.37, 4.37, 16.54], [-2.18, 6.55, 16.54], [-2.18, 4.37, 18.04], [-4.37, 6.55, 19.04], [-2.18, 4.37, 21.24], [-4.36, 6.53, 22.19], [-4.26, 4.46, 23.85], [-2.26, 6.54, 23.81], [-2.12, 4.44, 25.48], [-4.65, 7.25, 26.64], [-2.18, 8.74, 6.84], [-4.37, 10.92, 7.87], [-4.37, 8.73, 9.37], [-2.19, 10.92, 9.37], [-2.19, 8.74, 10.86], [-4.37, 10.92, 11.85], [-2.18, 8.74, 14.05], [-4.37, 10.92, 15.05], [-4.37, 8.74, 16.54], [-2.18, 10.92, 16.54], [-2.18, 8.74, 18.04], [-4.37, 10.92, 19.04], [-2.18, 8.74, 21.24], [-4.38, 10.94, 22.23], [-4.44, 8.7, 23.63], [-2.17, 10.96, 23.68], [-2.3, 8.81, 25.13], [-4.46, 10.78, 26.01], [-6.55, 4.37, 6.84], [0.0, 2.18, 7.87], [-4.37, 13.1, 9.37], [-6.56, 6.55, 9.37], [-6.56, 4.37, 10.86], [0.0, 2.18, 11.85], [-6.55, 4.37, 14.05], [0.0, 2.18, 15.05], [0.0, 0.0, 16.54], [-6.55, 6.55, 16.54], [-6.55, 4.37, 18.04], [0.0, 2.18, 19.04], [-6.55, 4.37, 21.24], [0.0, 2.16, 22.26], [-4.31, 13.07, 23.75], [-6.47, 6.5, 23.7], [-6.43, 4.29, 25.27], [0.36, 2.02, 26.11], [2.19, 4.37, 6.84], [0.0, 6.55, 7.87], [-0.0, 4.37, 9.37], [2.18, 6.55, 9.37], [2.18, 4.37, 10.86], [0.0, 6.55, 11.85], [2.18, 4.37, 14.05], [0.0, 6.55, 15.05], [0.0, 4.37, 16.54], [2.18, 6.55, 16.54], [2.18, 4.37, 18.04], [0.0, 6.55, 19.04], [2.18, 4.37, 21.24], [-0.06, 6.59, 22.2], [-0.16, 4.41, 23.73], [2.09, 6.62, 23.67], [2.05, 4.4, 24.97], [-0.34, 6.9, 26.36], [2.19, 8.74, 6.84], [-4.37, 2.18, 7.87], [-0.0, 8.73, 9.37], [-2.19, 2.18, 9.37], [2.18, 8.74, 10.86], [-4.37, 2.18, 11.85], [2.18, 8.74, 14.05], [-4.37, 2.18, 15.05], [0.0, 8.74, 16.54], [-2.18, 2.18, 16.54], [2.18, 8.74, 18.04], [-4.37, 2.18, 19.04], [2.18, 8.74, 21.24], [-4.3, 2.2, 22.3], [0.01, 8.71, 23.69], [-2.06, 2.22, 23.83], [2.25, 8.67, 25.33], [0.1, 10.82, 25.77], [-4.4, 11.81, 39.14], [-1.98, 10.64, 39.26], [-4.52, 6.43, 38.83], [-3.26, 8.58, 38.46], [-5.44, 4.12, 38.39], [-7.77, 4.9, 37.77], [-3.06, 3.4, 37.7], [0.02, 9.64, 37.4], [-2.83, 11.04, 36.88], [3.16, 8.05, 36.46], [0.02, 2.01, 36.15], [-4.78, 3.3, 35.99], [-6.76, 4.75, 35.43], [-4.54, 9.14, 35.37], [-5.29, 6.8, 34.88], [-3.92, 11.58, 34.65], [-1.33, 10.28, 34.3], [-0.55, 0.86, 33.92], [-4.15, 4.61, 33.53], [-6.77, 5.88, 33.14], [-3.75, 9.83, 32.97], [-5.2, 7.83, 32.45], [-3.05, 12.26, 32.36], [-5.06, 2.78, 31.94], [3.25, 8.49, 31.67], [0.3, 2.46, 31.3], [-5.71, 5.37, 30.85], [-2.93, 3.87, 30.53], [0.25, 10.07, 30.27], [-8.1, 4.38, 30.0], [-1.77, 11.49, 29.56], [-3.95, 7.09, 29.26], [-2.92, 9.38, 28.98], [-4.7, 4.63, 28.59], [-7.63, 6.44, 28.59], [-3.69, 2.44, 28.08], [-2.21, 5.26, 39.14], [0.21, 4.08, 39.26], [2.03, 8.61, 38.83], [-1.07, 2.03, 38.46], [1.11, 6.31, 38.39], [-1.22, 7.08, 37.77], [-5.24, 9.95, 37.7], [-6.53, 7.45, 37.4], [-0.64, 4.49, 36.88], [-3.4, 5.86, 36.46], [-2.16, 8.57, 36.15], [1.78, 5.49, 35.99], [-0.21, 6.94, 35.43], [-2.35, 2.59, 35.37], [1.26, 8.98, 34.88], [-1.73, 5.03, 34.65], [0.86, 3.72, 34.3], [-2.74, 7.41, 33.92], [2.4, 6.79, 33.53], [-0.2, 8.06, 33.18], [-1.57, 3.29, 32.95], [1.36, 10.02, 32.51], [-0.84, 5.69, 32.37], [1.53, 4.98, 31.86], [-3.3, 6.32, 31.66], [-1.91, 8.88, 31.4], [0.86, 7.5, 30.92], [-4.95, 10.38, 30.54], [-6.21, 7.95, 30.08], [-1.53, 6.49, 30.03], [0.47, 4.98, 29.43], [2.52, 9.37, 29.4], [-1.18, 3.05, 28.88], [2.0, 6.96, 28.67], [-0.42, 8.3, 28.61], [-5.31, 9.34, 28.05]], "largest_force_eV_per_A": 0.01}, "run_times": ["structure search with the learned potential PET-MAD and D3 (162 atoms): 237 s on 16 vCPUs (Intel Xeon).", "r²SCAN+rVV10 potentials and edges of a bulk crystal in our DFT code (6 atoms): 5 s on 16 vCPUs (AMD EPYC).", "HSE06 band edges of a bulk crystal in our DFT code (6 atoms): 6 s on 16 vCPUs (AMD EPYC).", "r²SCAN+rVV10 relaxation of a slab in our DFT code, 7 runs (72 to 162 atoms): 29 to 543 s each on 16 vCPUs (AMD EPYC).", "r²SCAN+rVV10 single point of a slab in our DFT code, 7 runs (72 to 162 atoms): 71 to 309 s each on 16 vCPUs (AMD EPYC, Intel Xeon)."]}